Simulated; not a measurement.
{"series": "Clusters of 2 atoms on α-cristobalite SiO₂(101) with 4.9 single silanols per nm²", "what_changes": "the metal", "about": "These values are gathered from the members' own records, and the series may have further members that aren't given here. A pair of members is compared in the methods that have both. The methods disagree on it if two put it in opposite orders, each by more than any stated margin, and it's otherwise too close to tell if one is within that margin. Signs are counted likewise. A percentage is null where the mean size is within the margin. Agreement between methods doesn't show that they're right.", "quantities": [{"quantity": "heaped less flat, for the whole cluster (positive if flat is lower), in eV", "methods_and_checks": ["Slab DFT in our DFT code, on the lowest flat and heaped clusters that a search with learned potentials and DFT found. Each semilocal method relaxed those, and any hybrid's or VASP's values are single points. A positive binding is a gain. One that breaks or much stretches a bond of the slab counts as reacted, and is used only where no other was found, or where most clusters react. A cluster is heaped if an atom sits on top of others, or stands over 1.2 Å above one and clearly further from the slab, so an upright one counts. Any other is called flat, and can be tilted, puckered or even three-dimensional. Either may be a saddle. This method missed our own marks against measurements. In r²SCAN+rVV10, dimers' binding on metals had a median error of 47% (0.09 eV; always guessing the measured median gives 34%), too strong in 6 of 14, with the right sign in 10 of 11 changes over 0.1 eV. Lone atoms' binding, nearly all on metals, had a median error of 26% (0.53 eV; always guessing the measured median gives 15%), too strong in 21 of 26, with the right sign in 48 of 62 changes over 0.1 eV. Whether the flat cluster of six is the lower gave the observed wetting in 50 of 59 pairs, and wrongly said 'wets' in 9 and 'does not wet' in 0, while guessing that metals alone are wetted gets 50. No nitride, silica or passivated face was among these. The search can miss a form's lowest cluster, and the slab, its mesh or a sheet's cell can be too small. A search of twice the effort from another seed, on 25 random pairs whose surface mostly stays intact, ended over 0.1 eV lower for 8 of 129 structures and as much higher for 1 (by at most 1.2 eV, or 11% of that one's binding against free atoms). It found 6 forms that the first hadn't, and missed 3. With a denser mesh (and a metal one layer thicker) or a wider sheet, the binding per atom of 12 clusters of four against free atoms moved by at most 0.09 eV (2%). Heaped less flat moved by at most 0.11 eV (10% of its mean size), but for one case whose new search missed the lowest heap, by 2.0 eV."], "members": [{"member": "Ag", "note": "Its flat form's atoms differ in height by 1.7 Å, so that form isn't a level layer.", "r²SCAN+rVV10": -0.01, "PBEsol": 0.0, "rev-vdW-DF2": -0.02, "HSE06+D3(BJ)": -0.02}, {"member": "Al", "r²SCAN+rVV10": 0.11, "PBEsol": -0.01, "rev-vdW-DF2": 0.12, "HSE06+D3(BJ)": 0.21}, {"member": "Au", "note": "Its flat form's atoms differ in height by 1.1 Å, so that form isn't a level layer. Its own record lists doubts.", "r²SCAN+rVV10": -0.16, "PBEsol": -0.31, "rev-vdW-DF2": -0.18, "HSE06+D3(BJ)": -0.12}, {"member": "Co", "note": "Its own record lists doubts.", "r²SCAN+rVV10": -0.13, "PBEsol": -0.24, "rev-vdW-DF2": -0.23, "HSE06+D3(BJ)": -0.14}, {"member": "Cu", "note": "Its own record lists doubts.", "r²SCAN+rVV10": -0.02, "PBEsol": -0.09, "rev-vdW-DF2": -0.07, "HSE06+D3(BJ)": -0.02}, {"member": "Fe", "note": "A reacted structure lies 2.0 eV lower in r²SCAN+rVV10. Its own record lists doubts.", "r²SCAN+rVV10": -0.23, "PBEsol": -0.21, "rev-vdW-DF2": -0.2, "HSE06+D3(BJ)": -0.25}, {"member": "Ir", "note": "Its flat form's atoms differ in height by 0.9 Å, so that form isn't a level layer. A reacted structure lies 0.9 eV lower in r²SCAN+rVV10. Its own record lists doubts.", "r²SCAN+rVV10": -0.26, "rev-vdW-DF2": -0.27, "HSE06+D3(BJ)": -0.25}, {"member": "Mg", "note": "Its own record lists doubts.", "r²SCAN+rVV10": 0.08, "PBEsol": 0.05, "rev-vdW-DF2": 0.09, "HSE06+D3(BJ)": 0.24}, {"member": "Mn", "note": "Its own record lists doubts.", "r²SCAN+rVV10": 0.36, "PBEsol": 0.2, "rev-vdW-DF2": 0.2, "HSE06+D3(BJ)": 0.42}, {"member": "Mo", "note": "A reacted structure lies 1.8 eV lower in r²SCAN+rVV10. Its own record lists doubts.", "r²SCAN+rVV10": -0.2, "PBEsol": -0.23, "rev-vdW-DF2": -0.17, "HSE06+D3(BJ)": -0.24}, {"member": "Nb", "note": "A reacted structure lies 2.0 eV lower in r²SCAN+rVV10. Its own record lists doubts.", "r²SCAN+rVV10": 0.21, "rev-vdW-DF2": 0.18, "HSE06+D3(BJ)": 0.15}, {"member": "Ni", "note": "A reacted structure lies 1.9 eV lower in r²SCAN+rVV10. Its own record lists doubts.", "r²SCAN+rVV10": -0.09, "PBEsol": -0.11, "rev-vdW-DF2": -0.16, "HSE06+D3(BJ)": -0.05}, {"member": "Pd", "note": "Its own record lists doubts.", "r²SCAN+rVV10": 0.82, "rev-vdW-DF2": 0.77, "HSE06+D3(BJ)": 0.57}, {"member": "Re", "note": "A reacted structure lies 1.1 eV lower in r²SCAN+rVV10. Its own record lists doubts.", "r²SCAN+rVV10": -0.22, "PBEsol": -0.59, "rev-vdW-DF2": -0.29, "HSE06+D3(BJ)": -0.18}, {"member": "Rh", "note": "A reacted structure lies 1.0 eV lower in r²SCAN+rVV10. Its own record lists doubts.", "r²SCAN+rVV10": 0.1, "rev-vdW-DF2": 0.06, "HSE06+D3(BJ)": 0.0}, {"member": "Ru", "note": "Its flat form's atoms differ in height by 1.2 Å, so that form isn't a level layer. A reacted structure lies 0.9 eV lower in r²SCAN+rVV10. Its own record lists doubts.", "r²SCAN+rVV10": -0.04, "rev-vdW-DF2": -0.02, "HSE06+D3(BJ)": -0.03}, {"member": "Sb", "r²SCAN+rVV10": 0.08, "PBEsol": 0.03, "rev-vdW-DF2": 0.07, "HSE06+D3(BJ)": 0.11}, {"member": "Sn", "note": "Its own record lists doubts.", "r²SCAN+rVV10": 0.13, "PBEsol": 0.01, "rev-vdW-DF2": 0.09, "HSE06+D3(BJ)": 0.17}, {"member": "Ta", "note": "A reacted structure lies 5.1 eV lower in r²SCAN+rVV10. Its own record lists doubts.", "r²SCAN+rVV10": 0.59, "PBEsol": 0.69, "HSE06+D3(BJ)": 0.5}, {"member": "W", "note": "A reacted structure lies 2.1 eV lower in r²SCAN+rVV10. In PBEsol and rev-vdW-DF2 a structure is from another search. Its own record lists doubts.", "r²SCAN+rVV10": -0.23, "rev-vdW-DF2": -0.14, "HSE06+D3(BJ)": -0.26}, {"member": "Zn", "r²SCAN+rVV10": 0.18, "PBEsol": 0.1, "HSE06+D3(BJ)": 0.22}], "agreement": {"margin": 0.05, "all methods": {"on_each_member's_sign": {"agree": 12, "disagree": 0, "too_close_to_tell": 9}, "on_each_pair's_order": {"agree": 153, "disagree": 9, "too_close_to_tell": 48}}, "HSE06+D3(BJ) against r²SCAN+rVV10": {"on_each_member's_sign": {"agree": 16, "disagree": 0, "too_close_to_tell": 5}, "on_each_pair's_order": {"agree": 168, "disagree": 2, "too_close_to_tell": 40}, "mean_difference": -0.0019, "mean_absolute_difference_as_percent_of_the_mean_size": 27.8, "mean_absolute_difference_in_changes_between_members_as_percent_of_their_mean_size": 28.9}, "rev-vdW-DF2 against r²SCAN+rVV10": {"on_each_member's_sign": {"agree": 16, "disagree": 0, "too_close_to_tell": 3}, "on_each_pair's_order": {"agree": 134, "disagree": 2, "too_close_to_tell": 35}, "mean_difference": -0.0247, "mean_absolute_difference_as_percent_of_the_mean_size": 24.4, "mean_absolute_difference_in_changes_between_members_as_percent_of_their_mean_size": 22.6}, "PBEsol against r²SCAN+rVV10": {"on_each_member's_sign": {"agree": 9, "disagree": 0, "too_close_to_tell": 6}, "on_each_pair's_order": {"agree": 82, "disagree": 1, "too_close_to_tell": 22}, "mean_difference": -0.0787, "mean_absolute_difference_as_percent_of_the_mean_size": 55.6, "mean_absolute_difference_in_changes_between_members_as_percent_of_their_mean_size": 44.9}}}, {"quantity": "binding per atom, against lone adatoms, in eV", "methods_and_checks": ["Slab DFT in our DFT code, on the lowest flat and heaped clusters that a search with learned potentials and DFT found. Each semilocal method relaxed those, and any hybrid's or VASP's values are single points. A positive binding is a gain. One that breaks or much stretches a bond of the slab counts as reacted, and is used only where no other was found, or where most clusters react. A cluster is heaped if an atom sits on top of others, or stands over 1.2 Å above one and clearly further from the slab, so an upright one counts. Any other is called flat, and can be tilted, puckered or even three-dimensional. Either may be a saddle. This method missed our own marks against measurements. In r²SCAN+rVV10, dimers' binding on metals had a median error of 47% (0.09 eV; always guessing the measured median gives 34%), too strong in 6 of 14, with the right sign in 10 of 11 changes over 0.1 eV. Lone atoms' binding, nearly all on metals, had a median error of 26% (0.53 eV; always guessing the measured median gives 15%), too strong in 21 of 26, with the right sign in 48 of 62 changes over 0.1 eV. Whether the flat cluster of six is the lower gave the observed wetting in 50 of 59 pairs, and wrongly said 'wets' in 9 and 'does not wet' in 0, while guessing that metals alone are wetted gets 50. No nitride, silica or passivated face was among these. The search can miss a form's lowest cluster, and the slab, its mesh or a sheet's cell can be too small. A search of twice the effort from another seed, on 25 random pairs whose surface mostly stays intact, ended over 0.1 eV lower for 8 of 129 structures and as much higher for 1 (by at most 1.2 eV, or 11% of that one's binding against free atoms). It found 6 forms that the first hadn't, and missed 3. With a denser mesh (and a metal one layer thicker) or a wider sheet, the binding per atom of 12 clusters of four against free atoms moved by at most 0.09 eV (2%). Heaped less flat moved by at most 0.11 eV (10% of its mean size), but for one case whose new search missed the lowest heap, by 2.0 eV."], "members": [{"member": "Ag", "note": "Its flat form's atoms differ in height by 1.7 Å, so that form isn't a level layer.", "r²SCAN+rVV10": 0.95, "PBEsol": 1.13, "rev-vdW-DF2": 1.02, "HSE06+D3(BJ)": 0.92}, {"member": "Al", "r²SCAN+rVV10": 0.56, "PBEsol": 0.46, "rev-vdW-DF2": 0.47, "HSE06+D3(BJ)": 0.5}, {"member": "Au", "note": "Its flat form's atoms differ in height by 1.1 Å, so that form isn't a level layer. Its own record lists doubts.", "r²SCAN+rVV10": 1.37, "PBEsol": 1.46, "rev-vdW-DF2": 1.37, "HSE06+D3(BJ)": 1.34}, {"member": "Co", "note": "Its own record lists doubts.", "r²SCAN+rVV10": 0.87, "PBEsol": 1.45, "rev-vdW-DF2": 1.25, "HSE06+D3(BJ)": 0.61}, {"member": "Cu", "note": "Its own record lists doubts.", "r²SCAN+rVV10": 1.08, "PBEsol": 1.22, "rev-vdW-DF2": 1.16, "HSE06+D3(BJ)": 1.07}, {"member": "Fe", "note": "A reacted structure lies 2.0 eV lower in r²SCAN+rVV10. Its own record lists doubts.", "r²SCAN+rVV10": 0.62, "PBEsol": 1.3, "rev-vdW-DF2": 1.09, "HSE06+D3(BJ)": 0.23}, {"member": "In", "r²SCAN+rVV10": 0.4, "PBEsol": 0.4, "rev-vdW-DF2": 0.37, "HSE06+D3(BJ)": 0.38}, {"member": "Ir", "note": "Its flat form's atoms differ in height by 0.9 Å, so that form isn't a level layer. A reacted structure lies 0.9 eV lower in r²SCAN+rVV10. Its own record lists doubts.", "r²SCAN+rVV10": 1.54, "PBEsol": 1.28, "rev-vdW-DF2": 1.56, "HSE06+D3(BJ)": 1.43}, {"member": "Mg", "note": "Its own record lists doubts.", "r²SCAN+rVV10": 0.1, "PBEsol": 0.07, "rev-vdW-DF2": 0.05, "HSE06+D3(BJ)": 0.06}, {"member": "Mn", "note": "Its own record lists doubts.", "r²SCAN+rVV10": 0.27, "PBEsol": 0.34, "rev-vdW-DF2": 0.27, "HSE06+D3(BJ)": -0.06}, {"member": "Mo", "note": "A reacted structure lies 1.8 eV lower in r²SCAN+rVV10. Its own record lists doubts.", "r²SCAN+rVV10": 1.42, "PBEsol": 2.51, "rev-vdW-DF2": 2.34, "HSE06+D3(BJ)": 1.28}, {"member": "Nb", "note": "A reacted structure lies 2.0 eV lower in r²SCAN+rVV10. Its own record lists doubts.", "r²SCAN+rVV10": 1.62, "PBEsol": 2.45, "rev-vdW-DF2": 2.2, "HSE06+D3(BJ)": 1.49}, {"member": "Ni", "note": "A reacted structure lies 1.9 eV lower in r²SCAN+rVV10. Its own record lists doubts.", "r²SCAN+rVV10": 0.66, "PBEsol": 0.25, "rev-vdW-DF2": 0.49, "HSE06+D3(BJ)": 0.85}, {"member": "Pd", "note": "Its own record lists doubts.", "r²SCAN+rVV10": 0.26, "PBEsol": 0.19, "rev-vdW-DF2": 0.26, "HSE06+D3(BJ)": 0.19}, {"member": "Re", "note": "A reacted structure lies 1.1 eV lower in r²SCAN+rVV10. Its own record lists doubts.", "r²SCAN+rVV10": 1.8, "PBEsol": 2.7, "rev-vdW-DF2": 2.35, "HSE06+D3(BJ)": 1.34}, {"member": "Rh", "note": "A reacted structure lies 1.0 eV lower in r²SCAN+rVV10. Its own record lists doubts.", "r²SCAN+rVV10": 0.66, "rev-vdW-DF2": 0.81, "HSE06+D3(BJ)": 0.51}, {"member": "Ru", "note": "Its flat form's atoms differ in height by 1.2 Å, so that form isn't a level layer. A reacted structure lies 0.9 eV lower in r²SCAN+rVV10. Its own record lists doubts.", "r²SCAN+rVV10": 1.28, "PBEsol": 1.5, "rev-vdW-DF2": 1.58, "HSE06+D3(BJ)": 1.12}, {"member": "Sb", "r²SCAN+rVV10": 1.41, "PBEsol": 1.79, "rev-vdW-DF2": 1.65, "HSE06+D3(BJ)": 1.39}, {"member": "Sn", "note": "Its own record lists doubts.", "r²SCAN+rVV10": 0.82, "PBEsol": 0.9, "rev-vdW-DF2": 0.88, "HSE06+D3(BJ)": 0.85}, {"member": "Ta", "note": "A reacted structure lies 5.1 eV lower in r²SCAN+rVV10. Its own record lists doubts.", "r²SCAN+rVV10": 1.96, "HSE06+D3(BJ)": 1.79}, {"member": "Ti", "note": "Its flat form's atoms differ in height by 1.1 Å, so that form isn't a level layer. A reacted structure lies 4.3 eV lower in r²SCAN+rVV10. Its own record lists doubts.", "r²SCAN+rVV10": 1.33, "PBEsol": 1.88, "rev-vdW-DF2": 1.61, "HSE06+D3(BJ)": 1.12}, {"member": "W", "note": "A reacted structure lies 2.1 eV lower in r²SCAN+rVV10. In PBEsol and rev-vdW-DF2 a structure is from another search. Its own record lists doubts.", "r²SCAN+rVV10": 2.06, "rev-vdW-DF2": 2.6, "HSE06+D3(BJ)": 1.96}, {"member": "Zn", "r²SCAN+rVV10": 0.07, "PBEsol": 0.07, "rev-vdW-DF2": 0.02, "HSE06+D3(BJ)": 0.03}], "agreement": {"margin": 0.04, "all methods": {"on_each_member's_sign": {"agree": 21, "disagree": 1, "too_close_to_tell": 1}, "on_each_pair's_order": {"agree": 210, "disagree": 33, "too_close_to_tell": 10}}, "HSE06+D3(BJ) against r²SCAN+rVV10": {"on_each_member's_sign": {"agree": 21, "disagree": 1, "too_close_to_tell": 1}, "on_each_pair's_order": {"agree": 229, "disagree": 10, "too_close_to_tell": 14}, "mean_difference": -0.118, "mean_absolute_difference_as_percent_of_the_mean_size": 13.6, "mean_absolute_difference_in_changes_between_members_as_percent_of_their_mean_size": 22.5}, "rev-vdW-DF2 against r²SCAN+rVV10": {"on_each_member's_sign": {"agree": 21, "disagree": 0, "too_close_to_tell": 1}, "on_each_pair's_order": {"agree": 209, "disagree": 9, "too_close_to_tell": 13}, "mean_difference": 0.193, "mean_absolute_difference_as_percent_of_the_mean_size": 23.8, "mean_absolute_difference_in_changes_between_members_as_percent_of_their_mean_size": 46.3}, "PBEsol against r²SCAN+rVV10": {"on_each_member's_sign": {"agree": 20, "disagree": 0}, "on_each_pair's_order": {"agree": 165, "disagree": 16, "too_close_to_tell": 9}, "mean_difference": 0.246, "mean_absolute_difference_as_percent_of_the_mean_size": 36.1, "mean_absolute_difference_in_changes_between_members_as_percent_of_their_mean_size": 72.7}}}, {"quantity": "energy per atom over the bulk metal, in eV", "methods_and_checks": ["Slab DFT in our DFT code, on the lowest flat and heaped clusters that a search with learned potentials and DFT found. Each semilocal method relaxed those, and any hybrid's or VASP's values are single points. A positive binding is a gain. One that breaks or much stretches a bond of the slab counts as reacted, and is used only where no other was found, or where most clusters react. A cluster is heaped if an atom sits on top of others, or stands over 1.2 Å above one and clearly further from the slab, so an upright one counts. Any other is called flat, and can be tilted, puckered or even three-dimensional. Either may be a saddle. This method missed our own marks against measurements. In r²SCAN+rVV10, dimers' binding on metals had a median error of 47% (0.09 eV; always guessing the measured median gives 34%), too strong in 6 of 14, with the right sign in 10 of 11 changes over 0.1 eV. Lone atoms' binding, nearly all on metals, had a median error of 26% (0.53 eV; always guessing the measured median gives 15%), too strong in 21 of 26, with the right sign in 48 of 62 changes over 0.1 eV. Whether the flat cluster of six is the lower gave the observed wetting in 50 of 59 pairs, and wrongly said 'wets' in 9 and 'does not wet' in 0, while guessing that metals alone are wetted gets 50. No nitride, silica or passivated face was among these. The search can miss a form's lowest cluster, and the slab, its mesh or a sheet's cell can be too small. A search of twice the effort from another seed, on 25 random pairs whose surface mostly stays intact, ended over 0.1 eV lower for 8 of 129 structures and as much higher for 1 (by at most 1.2 eV, or 11% of that one's binding against free atoms). It found 6 forms that the first hadn't, and missed 3. With a denser mesh (and a metal one layer thicker) or a wider sheet, the binding per atom of 12 clusters of four against free atoms moved by at most 0.09 eV (2%). Heaped less flat moved by at most 0.11 eV (10% of its mean size), but for one case whose new search missed the lowest heap, by 2.0 eV."], "members": [{"member": "Ag", "note": "Its flat form's atoms differ in height by 1.7 Å, so that form isn't a level layer.", "r²SCAN+rVV10": 1.81, "PBEsol": 1.73, "rev-vdW-DF2": 1.53}, {"member": "Al", "r²SCAN+rVV10": 2.46, "PBEsol": 2.55, "rev-vdW-DF2": 2.18}, {"member": "Au", "note": "Its flat form's atoms differ in height by 1.1 Å, so that form isn't a level layer. Its own record lists doubts.", "r²SCAN+rVV10": 1.9, "PBEsol": 1.82, "rev-vdW-DF2": 1.63}, {"member": "Co", "note": "Its own record lists doubts.", "r²SCAN+rVV10": 3.18, "PBEsol": 3.56, "rev-vdW-DF2": 3.27}, {"member": "Cu", "note": "Its own record lists doubts.", "r²SCAN+rVV10": 2.31, "PBEsol": 2.22, "rev-vdW-DF2": 1.95}, {"member": "Fe", "note": "A reacted structure lies 2.0 eV lower in r²SCAN+rVV10. Its own record lists doubts.", "r²SCAN+rVV10": 3.45, "PBEsol": 3.59, "rev-vdW-DF2": 3.28}, {"member": "Ir", "note": "Its flat form's atoms differ in height by 0.9 Å, so that form isn't a level layer. A reacted structure lies 0.9 eV lower in r²SCAN+rVV10. Its own record lists doubts.", "r²SCAN+rVV10": 4.73, "PBEsol": 4.98, "rev-vdW-DF2": 4.62}, {"member": "Mg", "note": "Its own record lists doubts.", "r²SCAN+rVV10": 1.52, "PBEsol": 1.46, "rev-vdW-DF2": 1.16}, {"member": "Mo", "note": "A reacted structure lies 1.8 eV lower in r²SCAN+rVV10. Its own record lists doubts.", "r²SCAN+rVV10": 4.19, "PBEsol": 4.31, "rev-vdW-DF2": 4.07}, {"member": "Nb", "note": "A reacted structure lies 2.0 eV lower in r²SCAN+rVV10. Its own record lists doubts.", "r²SCAN+rVV10": 4.1, "PBEsol": 4.21, "rev-vdW-DF2": 4.11}, {"member": "Ni", "note": "A reacted structure lies 1.9 eV lower in r²SCAN+rVV10. Its own record lists doubts.", "r²SCAN+rVV10": 3.0, "PBEsol": 3.18, "rev-vdW-DF2": 2.89}, {"member": "Pd", "note": "Its own record lists doubts.", "r²SCAN+rVV10": 2.72, "PBEsol": 2.65, "rev-vdW-DF2": 2.61}, {"member": "Re", "note": "A reacted structure lies 1.1 eV lower in r²SCAN+rVV10. Its own record lists doubts.", "r²SCAN+rVV10": 5.73, "PBEsol": 5.74, "rev-vdW-DF2": 5.47}, {"member": "Rh", "note": "A reacted structure lies 1.0 eV lower in r²SCAN+rVV10. Its own record lists doubts.", "r²SCAN+rVV10": 3.86, "rev-vdW-DF2": 3.87}, {"member": "Ru", "note": "Its flat form's atoms differ in height by 1.2 Å, so that form isn't a level layer. A reacted structure lies 0.9 eV lower in r²SCAN+rVV10. Its own record lists doubts.", "r²SCAN+rVV10": 4.63, "PBEsol": 5.02, "rev-vdW-DF2": 4.71}, {"member": "Ta", "note": "A reacted structure lies 5.1 eV lower in r²SCAN+rVV10. Its own record lists doubts.", "r²SCAN+rVV10": 5.12, "PBEsol": 5.07}, {"member": "Ti", "note": "Its flat form's atoms differ in height by 1.1 Å, so that form isn't a level layer. A reacted structure lies 4.3 eV lower in r²SCAN+rVV10. Its own record lists doubts.", "r²SCAN+rVV10": 2.59, "PBEsol": 2.59, "rev-vdW-DF2": 2.55}, {"member": "W", "note": "A reacted structure lies 2.1 eV lower in r²SCAN+rVV10. In PBEsol and rev-vdW-DF2 a structure is from another search. Its own record lists doubts.", "r²SCAN+rVV10": 5.81, "rev-vdW-DF2": 5.53}, {"member": "Zn", "r²SCAN+rVV10": 1.46, "PBEsol": 1.45, "rev-vdW-DF2": 0.96}], "agreement": {"margin": 0.04, "all methods": {"on_each_member's_sign": {"agree": 19, "disagree": 0}, "on_each_pair's_order": {"agree": 164, "disagree": 1, "too_close_to_tell": 4}}, "rev-vdW-DF2 against r²SCAN+rVV10": {"on_each_member's_sign": {"agree": 18, "disagree": 0}, "on_each_pair's_order": {"agree": 150, "disagree": 1, "too_close_to_tell": 2}, "mean_difference": -0.17, "mean_absolute_difference_as_percent_of_the_mean_size": 5.8, "mean_absolute_difference_in_changes_between_members_as_percent_of_their_mean_size": 12.1}, "PBEsol against r²SCAN+rVV10": {"on_each_member's_sign": {"agree": 17, "disagree": 0}, "on_each_pair's_order": {"agree": 132, "disagree": 0, "too_close_to_tell": 4}, "mean_difference": 0.0724, "mean_absolute_difference_as_percent_of_the_mean_size": 3.8, "mean_absolute_difference_in_changes_between_members_as_percent_of_their_mean_size": 11.3}}}]}